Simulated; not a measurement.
{"property": "energy of slip along a plane", "host": "Ga2O3", "host_structure": "β-phase", "slip": "slip by [0 1 0] on (0 0 1)", "series": ["The slip by [0 1 0] on (0 0 1) in β-phase crystals", "Slip in β-phase Ga2O3"], "definition": "It's the generalised stacking-fault energy: the excess over the perfect crystal, for each unit of area, as the crystal above a plane slips on that below. Its highest value is the unstable fault energy, and isn't a dislocation's Peierls barrier. On the straight path the atoms and the cell relax only along the normal. Its second half mirrors its first. On the free path they also relax sideways, at right angles to the vector. No atom relaxes along the vector, and the plane keeps its smallest cell, so a lower route may exist. This slip was chosen for its wide gap and short vector, and needn't be one that the crystal uses. Where the plane has unlike gaps between its layers of atoms, the curve is for one of them, which the structure shows.", "method": "r²SCAN, with plane waves and PAW, in a leaning periodic cell of 40 atoms with no vacuum, and one slip plane in its 23 Å. The learned potential PET-MAD mapped 121 shifts, up to 1.1 Å to either side of the straight path, in each of 3 gaps between atomic planes, and chose the gap. Its lowest route gave the free path's starts. The plane waves faded out smoothly about a cutoff of 540 eV, with Gaussian smearing of 0.05 eV, and energies are taken to zero width. It was relaxed on 9×4×1 (generalised) k-points, and its energy is on 15×7×1 (generalised). The DFT code's search for lower electronic states ran on each final structure, and included magnetic ones. HSE06, PBEsol and LDA repeated the highest points as single points on r²SCAN's structures, at 510, 510 and 510 eV. The structures were scaled by 1.002 for PBEsol and 0.992 for LDA, which brings the pure host to that functional's own volume. HSE06 took the coarser mesh, and its energies add r²SCAN's change from that to the finer one. There is no spin–orbit coupling, and no vibration or temperature. Neighbours are listed out to 2.24 Å, or to 1.22 times the nearest one's distance if that is more.", "known_errors": "The energy of slip hasn't been checked against measurements. Cells half as long again moved six curves' tops by 0.3% on average. A search on a wider grid, with about four times the points, found no lower unbroken path for any of 20 curves drawn at random.", "geometry_r2SCAN": {"vector_in_the_printed_cells_ang": [3.04, 0.0, 0.0], "its_length_ang": 3.04, "gap_between_the_atomic_planes_ang": 0.716}, "straight_path": {"highest_energy_mJ_per_m2": {"r2SCAN": 606, "HSE06": 521, "PBEsol": 592, "LDA": 683}, "agreement": "The methods agree on the sign. They span 162, or 27% of their mean size.", "its_share_of_the_vector": 0.5, "steepest_slope_r2SCAN_GPa": 7.76, "curve_r2SCAN": {"share_of_the_vector": [0.083, 0.167, 0.25, 0.333, 0.417, 0.5], "energy_mJ_per_m2": [113, 305, 450, 542, 591, 606], "restoring_stress_GPa": [7.4, 6.96, 4.61, 2.7, 1.24, 0.0], "expansion_along_the_normal_ang": [0.03, 0.1, 0.17, 0.22, 0.26, 0.27], "gap_on_the_mesh_eV": [3.29, 3.26, 3.18, 3.01, 2.84, 2.79], "shortest_distance_across_the_plane_ang": ["O–Ga 1.95", "O–Ga 1.90", "Ga–O 1.88", "O–Ga 1.87", "Ga–O 1.86", "Ga–O 1.86"]}, "at_the_highest_point_r2SCAN": {"on_the_coarser_mesh_mJ_per_m2": 606, "nearest_inequivalent_atoms": [{"element": "O", "height_ang": -3.59, "neighbours_ang": "1 Ga at 1.845, 2 Ga at 1.933", "bader_charge_e": -1.33}, {"element": "O", "height_ang": -2.32, "neighbours_ang": "1 Ga at 1.852, 2 Ga at 1.902", "bader_charge_e": -1.32}, {"element": "Ga", "height_ang": -1.8, "neighbours_ang": "1 O at 1.785, 2 O at 1.839, 1 O at 1.845", "bader_charge_e": 1.97}, {"element": "O", "height_ang": -1.51, "neighbours_ang": "2 Ga at 1.839, 1 Ga at 1.930", "bader_charge_e": -1.34}, {"element": "Ga", "height_ang": -1.23, "neighbours_ang": "1 O at 1.859, 2 O at 1.902, 1 O at 1.930, 1 O at 1.988", "bader_charge_e": 2.01}, {"element": "O", "height_ang": -0.62, "neighbours_ang": "1 Ga at 1.785, 1 Ga at 1.859, 1 Ga at 1.988", "bader_charge_e": -1.32}], "cell_ang": [[3.04, 0.0, 0.0], [1.52, 6.128, 0.0], [0.0, -0.584, 22.838]], "atoms_ang": ["O 1.520 4.785 0.381", "Ga 1.520 2.896 1.068", "O 1.520 0.985 1.398", "Ga 3.040 -0.008 1.686", "O 3.040 3.248 2.226", "O 1.520 5.653 3.459", "Ga 3.040 2.780 3.999", "O 1.520 1.787 4.292", "Ga 3.040 6.005 4.617", "O 3.040 4.116 5.300", "O 3.040 0.043 6.025", "Ga 1.520 4.282 6.714", "O 1.520 2.371 7.052", "Ga 3.040 1.378 7.326", "O 3.040 4.634 7.856", "O 3.040 0.911 9.118", "Ga 3.040 4.166 9.640", "O 1.520 3.173 9.934", "Ga 1.520 1.263 10.206", "O 3.040 5.502 10.825", "O 1.520 1.429 12.057", "Ga 3.040 5.668 12.676", "O 3.040 3.757 12.948", "Ga 1.520 2.764 13.242", "O 3.040 -0.108 13.764", "O 1.520 2.297 15.026", "Ga 1.520 5.552 15.556", "O 3.040 4.559 15.830", "Ga 3.040 2.649 16.168", "O 3.040 0.760 16.857", "O 1.520 2.815 17.581", "Ga 1.520 0.926 18.265", "O 3.040 5.144 18.590", "Ga 1.520 4.151 18.883", "O 3.040 1.278 19.423", "O 1.520 3.683 20.656", "Ga 3.040 0.810 21.196", "O 1.520 -0.183 21.484", "Ga 3.040 4.035 21.814", "O 3.040 2.146 22.501"]}}, "free_path": {"highest_energy_mJ_per_m2": {"r2SCAN": 520, "HSE06": 427, "PBEsol": 517, "LDA": 605}, "agreement": "The methods agree on the sign. They span 178, or 34% of their mean size.", "its_share_of_the_vector": 0.5, "curve_r2SCAN": {"share_of_the_vector": [0.083, 0.167, 0.25, 0.333, 0.417, 0.5, 0.583, 0.667, 0.75, 0.833, 0.917], "energy_mJ_per_m2": [109, 278, 397, 470, 508, 520, 508, 470, 397, 278, 109], "restoring_stress_GPa": [6.9, 5.84, 3.7, 2.12, 0.96, 0.0, -0.96, -2.12, -3.7, -5.84, -6.9], "expansion_along_the_normal_ang": [0.03, 0.09, 0.15, 0.2, 0.23, 0.24, 0.23, 0.2, 0.15, 0.09, 0.03], "move_to_the_side_ang": [0.0, 0.0, -0.01, -0.02, -0.02, -0.02, -0.02, -0.02, -0.01, 0.0, 0.0], "gap_on_the_mesh_eV": [3.29, 3.26, 3.21, 3.1, 2.95, 2.89, 2.95, 3.1, 3.21, 3.26, 3.29], "shortest_distance_across_the_plane_ang": ["Ga–O 1.96", "Ga–O 1.92", "Ga–O 1.90", "O–Ga 1.89", "O–Ga 1.89", "O–Ga 1.89", "O–Ga 1.89", "O–Ga 1.89", "Ga–O 1.90", "Ga–O 1.92", "Ga–O 1.96"]}, "at_the_highest_point_r2SCAN": {"on_the_coarser_mesh_mJ_per_m2": 520, "nearest_inequivalent_atoms": [{"element": "O", "height_ang": -2.33, "neighbours_ang": "1 Ga at 1.840, 2 Ga at 1.887", "bader_charge_e": -1.33}, {"element": "Ga", "height_ang": -1.76, "neighbours_ang": "1 O at 1.803, 2 O at 1.832, 1 O at 1.855", "bader_charge_e": 1.97}, {"element": "O", "height_ang": -1.45, "neighbours_ang": "2 Ga at 1.832, 1 Ga at 1.939", "bader_charge_e": -1.34}, {"element": "Ga", "height_ang": -1.24, "neighbours_ang": "3 O at 1.887, 1 O at 1.914, 1 O at 1.939", "bader_charge_e": 2.02}, {"element": "O", "height_ang": -0.64, "neighbours_ang": "1 Ga at 1.803, 1 Ga at 1.886, 1 Ga at 1.914", "bader_charge_e": -1.32}, {"element": "O", "height_ang": 1.45, "neighbours_ang": "2 Ga at 1.833, 1 Ga at 1.939", "bader_charge_e": -1.34}], "cell_ang": [[3.04, 0.0, 0.0], [1.52, 6.128, 0.0], [0.0, -0.607, 22.808]], "atoms_ang": ["O 1.520 4.797 0.401", "Ga 1.520 2.909 1.091", "O 1.520 0.998 1.417", "Ga 3.040 0.006 1.704", "O 3.040 3.260 2.249", "O 1.520 5.665 3.477", "Ga 3.040 2.793 4.023", "O 1.520 1.795 4.308", "Ga 3.040 6.011 4.633", "O 3.040 4.132 5.323", "O 3.040 0.054 6.048", "Ga 1.520 4.302 6.747", "O 1.520 2.387 7.043", "Ga 3.040 1.410 7.321", "O 3.040 4.611 7.902", "O 3.040 0.985 9.112", "Ga 3.040 4.108 9.687", "O 1.520 3.133 9.999", "Ga 1.520 1.205 10.207", "O 3.040 5.518 10.811", "O 1.520 1.414 12.082", "Ga 3.040 5.727 12.685", "O 3.040 3.799 12.894", "Ga 1.520 2.824 13.206", "O 3.040 -0.181 13.781", "O 1.520 2.321 14.991", "Ga 1.520 5.522 15.572", "O 3.040 4.546 15.850", "Ga 3.040 2.631 16.146", "O 3.040 0.750 16.844", "O 1.520 2.801 17.570", "Ga 1.520 0.922 18.260", "O 3.040 5.137 18.584", "Ga 1.520 4.140 18.870", "O 3.040 1.267 19.416", "O 1.520 3.673 20.644", "Ga 3.040 0.799 21.189", "O 1.520 -0.194 21.476", "Ga 3.040 4.024 21.802", "O 3.040 2.135 22.492"]}}, "perfect_crystal_r2SCAN": {"space_group": "C2/m (12)", "unstrained_cell_to_which_the_indices_refer": {"a_ang": 12.257, "b_ang": 3.04, "c_ang": 5.809, "alpha": 90.0, "beta": 103.805, "gamma": 90.0}, "bulk_modulus_at_fixed_shape_and_sites_GPa": 212, "unstrained_gap_eV": 3.02, "atoms": [{"element": "O", "neighbours_ang": "1 Ga at 1.867, 1 Ga at 2.011, 2 Ga at 2.076", "bader_charge_e": -1.33}, {"element": "Ga", "neighbours_ang": "3 O at 1.942, 1 O at 2.011, 2 O at 2.076", "bader_charge_e": 2.03}, {"element": "O", "neighbours_ang": "2 Ga at 1.838, 1 Ga at 1.939", "bader_charge_e": -1.33}, {"element": "Ga", "neighbours_ang": "3 O at 1.837, 1 O at 1.867", "bader_charge_e": 1.96}, {"element": "O", "neighbours_ang": "1 Ga at 1.834, 2 Ga at 1.943", "bader_charge_e": -1.33}]}, "run_times": ["r²SCAN relaxation of the perfect crystal, in the DFT code (10 atoms): 95 s on 8 vCPUs (AMD EPYC).", "a search of paths of slip on the learned potential PET-MAD (20 atoms): 57 s on 16 vCPUs (AMD EPYC).", "r²SCAN single points of the perfect crystal, in the DFT code (40 atoms): 402 s on 8 vCPUs (Intel Xeon).", "r²SCAN relaxations and single points along a slip, in the DFT code, 17 runs (40 atoms): 117 to 602 s each on 16 vCPUs (AMD EPYC, AMD EPYC 9755, Intel Xeon, Intel Xeon 6975P-C).", "HSE06 single points on r²SCAN's structures, in the DFT code (40 atoms): 1,567 s on 16 vCPUs (Intel Xeon).", "PBEsol search for the perfect crystal's volume, in the DFT code (10 atoms): 136 s on 8 vCPUs (Intel Xeon).", "PBEsol single points on r²SCAN's structures, in the DFT code (40 atoms): 97 s on 16 vCPUs (AMD EPYC).", "LDA search for the perfect crystal's volume, in the DFT code (10 atoms): 134 s on 8 vCPUs (Intel Xeon).", "LDA single points on r²SCAN's structures, in the DFT code (40 atoms): 147 s on 16 vCPUs (AMD EPYC)."]}